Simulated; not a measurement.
{"material": "R-3m SnSb₂Te₄(0001) on C2/c Ta₂O₅(100)", "family": "junctions of semiconductors and insulators", "design": {"substrate": "Ta2O5", "film": "SnSb2Te4", "fit": 1}, "method": "One abrupt interface between two stoichiometric slabs in vacuum, at 0 K, with the film strained to the substrate. Indices are on the axes of each space group's standard setting. Each crystal was relaxed beforehand in r²SCAN+rVV10 in VASP. The learned potential PET-MAD ranked its faces and endings, and with D3 chose the arrangement, and but for magnetic metals and some other magnets set the film's thinning and inner displacements and each slab's far face, which DFT holds as they are. r²SCAN+rVV10 in our DFT code (PAW, 480 eV, dipole correction) relaxed up to 6 Å on each side of the interface, and the same atoms of each slab alone, for up to three pairs of endings. The values are those of the pair with the highest work of separation less the cost of its two cuts, which is the potential's less what the bare slabs gain in DFT. Band edges are those of the unstrained bulk crystals in HSE06, plus any spin–orbit shift from r²SCAN in VASP, lined up by the atoms' potentials in each slab's middle, and followed to the interface along any field there.", "check_against_measurements": {"summary": "The valence offsets were compared with published measurements on 103 pairs, whatever face was measured, and the conduction offsets on 40, many of them derived from measured gaps. They were 0.91 and 0.93 eV off (root mean square). Half of the valence offsets were within 0.38 eV, but 19 missed by over 1 eV, and the worst by 3.9 eV. Sorted afterwards, those with a face that is said to be made neutral by a partly filled plane, or with a warning of a field, did no better than predicting no change, and those with a gap of over 6 eV were about 1.2 eV off. The work and the dipole are unchecked. About a fifth of the library was added after this comparison: most of its magnets, ordered alloys and semimetals, every crystal of over 24 atoms, and those with Pr, Nd or a noble gas.", "properties": {"valence offset": {"bar": "missed, with a mean error in a change of 0.92 eV, against a bar of 0.35 and 1.76 for predicting no change", "least_change_taken_as_resolved": "0.95 eV"}, "conduction offset": {"bar": "missed, with a mean error in a change of 0.70 eV, against a bar of 0.35 and 1.42 for predicting no change", "least_change_taken_as_resolved": "0.95 eV"}}}, "known_limit": "Our DFT code often warns that a k-mesh, which is shifted off Γ, lacks the crystal's symmetry. For 107 bulk crystals with that warning, the HSE06 gaps were within 0.1 eV of VASP's. Its effect on the slabs is untested.", "warnings": ["Spin–orbit coupling may close or invert SnSb₂Te₄'s gap, which these edges don't allow for, so they may be out by a few tenths of an eV.", "This is the B form of Ta₂O₅, which is made under pressure, and not the form of usual films.", "Nothing tests how far the two crystals would react in time, or whether this interface could be grown. Other faces, endings or oxygen contents can give very different values."], "substrate": {"formula": "Ta2O5", "space_group": "C2/c", "lattice_lengths_A": [12.798, 4.838, 5.511], "face": "(100)", "cells_in_the_ending": 1, "outer_planes_before_relaxing": "O₂, Ta₂ at 0.8 Å, O₂ at 1.2 Å, O₂ at 2.5 Å", "on_the_relaxed_bare_face": "each element's outermost atom lies at a depth of 0.0 Å for O and 0.8 Å for Ta", "hse06_gap_eV": 4.69, "r2scan_rvv10_gap_without_spin_orbit_coupling_eV": 3.68, "spin_orbit_coupling_included": true, "bare_ionisation_energy_eV": 8.86, "bare_electron_affinity_eV": 4.17}, "film": {"formula": "SnSb2Te4", "space_group": "R-3m", "lattice_lengths_A": [4.333, 4.333, 42.31], "face": "(0001)", "cells_in_the_ending": 1, "outer_planes_before_relaxing": "Te, Sb at 1.7 Å", "on_the_relaxed_bare_face": "each element's outermost atom lies at a depth of 0.0 Å for Te, 1.7 Å for Sb and 5.7 Å for Sn", "note": "The lattice lengths are the unstrained crystal's, and the bare levels the strained film's.", "hse06_gap_eV": 0.22, "r2scan_rvv10_gap_without_spin_orbit_coupling_eV": 0.43, "spin_orbit_coupling_included": true, "bare_ionisation_energy_eV": 4.6, "bare_electron_affinity_eV": 4.38}, "fit": "7 cells of SnSb₂Te₄(0001) on 4 of Ta₂O₅(100), with [5-4-10] along [001], in 106.6 Å² and 266 atoms; the film is strained by −2.5% and −3.9% in the plane and +3.8% along its normal", "values": {"valence_offset_eV": 4.17, "conduction_offset_eV": -0.3, "work_of_separation_J_per_m2": 0.29, "shortest_distance_across_A": 3.12, "interface_dipole_eV": -0.09, "alignment": "straddling (type I), with the lower conduction edge in SnSb₂Te₄ and the higher valence edge in SnSb₂Te₄"}, "standard_errors": {}, "definitions": {"valence_offset_eV": "The film's valence edge less the substrate's.", "conduction_offset_eV": "The film's conduction edge less the substrate's.", "work_of_separation_J_per_m2": "The energy to part the interface into two relaxed slabs, with the film still strained.", "shortest_distance_across_A": "The shortest distance between an atom of the substrate and one of the film.", "interface_dipole_eV": "How far joining raises the film's levels against the substrate's, from where a common vacuum level puts them."}, "search": ["the learned potential PET-MAD, with D3's dispersion, relaxed 32 placings, and has a work of separation of 0.34 J/m² for this one", "Ta₂O₅ ends, before relaxing and in one cell of its face, in O₂, Ta₂ at 0.8 Å, O₂ at 1.2 Å, O₂ at 2.5 Å", "SnSb₂Te₄ ends, before relaxing and in one cell of its face, in Te, Sb at 1.7 Å"], "other_endings": [], "bonding": "shortest distance across 3.12 Å (Te–O, the film's atom first); contacts within 1.17 times their covalent radii and 0.7 Å of both atoms' shortest: none", "structure": {"cell_A": [[0.0, 11.022, 0.0], [-9.676, -5.511, 0.0], [0.0, 0.0, 60.48]], "symbols": "O O Ta Ta O O O O O O Ta Ta O O O O Ta Ta O O O O O O Ta Ta O O O O Ta Ta O O O O O O Ta Ta O O O O Ta Ta O O O O O O Ta Ta O O O O Ta Ta O O O O O O Ta Ta O O O O Ta Ta O O O O O O Ta Ta O O O O Ta Ta O O O O O O Ta Ta O O O O Ta Ta O O O O O O Ta Ta O O O O Ta Ta O O O O O O Ta Ta O O O O Ta Ta O O O O O O Ta Ta O O O O Ta Ta O O O O O O Ta Ta O O O O Ta Ta O O O O O O Ta Ta O O Te Sb Te Sn Te Sb Te Te Sb Te Sn Te Sb Te Te Sb Te Sn Te Sb Te Te Sb Te Sn Te Sb Te Te Sb Te Sn Te Sb Te Te Sb Te Sn Te Sb Te Te Sb Te Sn Te Sb Te Te Sb Te Sn Te Sb Te Te Sb Te Sn Te Sb Te Te Sb Te Sn Te Sb Te Te Sb Te Sn Te Sb Te Te Sb Te Sn Te Sb Te Te Sb Te Sn Te Sb Te Te Sb Te Sn Te Sb Te", "substrate_atoms": 168, "positions_from_the_learned_potential_A": [[-4.7, 5.14, 6.96], [-0.15, 2.39, 6.96], [-3.76, 3.65, 7.77], [-1.08, 0.89, 7.77], [-2.57, 2.12, 7.78], [-2.28, 4.88, 7.77], [-0.5, 0.99, 9.56], [-4.35, 3.74, 9.57], [-2.14, 2.86, 10.9], [-2.7, 0.11, 10.9], [-1.19, 1.34, 11.3], [-3.64, 4.09, 11.3], [-0.35, 5.05, 12.11], [-4.49, 2.29, 12.11], [-2.07, 1.22, 13.22], [-2.77, 3.98, 13.22], [-1.23, 4.94, 14.03], [-3.61, 2.19, 14.03], [-0.27, 3.41, 14.42], [-4.56, 0.66, 14.42], [-2.88, 2.55, 15.76], [-1.96, 5.3, 15.76], [-4.56, 4.44, 17.11], [-0.27, 1.68, 17.11], [-3.61, 2.91, 17.49], [-1.23, 0.15, 17.49], [-2.77, 1.12, 18.31], [-2.07, 3.88, 18.31], [-4.49, 2.8, 19.42], [-0.35, 0.04, 19.42], [-3.64, 0.99, 20.21], [-1.2, 3.74, 20.21], [-2.7, 4.98, 20.63], [-2.14, 2.23, 20.63], [-0.48, 4.13, 21.96], [-4.35, 1.37, 21.95], [-2.25, 0.24, 23.77], [-2.57, 3.0, 23.73], [-1.08, 4.22, 23.73], [-3.75, 1.47, 23.72], [-0.16, 2.69, 24.55], [-4.69, 5.45, 24.59], [-4.7, -0.37, 6.96], [-0.15, 7.9, 6.96], [-3.76, -1.86, 7.77], [-1.08, 6.4, 7.77], [-2.57, 7.63, 7.78], [-2.28, -0.63, 7.77], [-0.5, 6.5, 9.56], [-4.35, -1.77, 9.57], [-2.14, 8.37, 10.9], [-2.7, 5.62, 10.9], [-1.19, 6.85, 11.3], [-3.64, -1.42, 11.3], [-0.35, 10.56, 12.11], [-4.49, 7.8, 12.11], [-2.07, 6.73, 13.22], [-2.77, -1.53, 13.22], [-1.23, -0.57, 14.03], [-3.61, 7.7, 14.03], [-0.27, 8.93, 14.42], [-4.56, 6.17, 14.42], [-2.88, 8.06, 15.76], [-1.96, -0.21, 15.76], [-4.56, -1.07, 17.11], [-0.27, 7.19, 17.11], [-3.61, 8.42, 17.49], [-1.23, 5.66, 17.49], [-2.77, 6.63, 18.31], [-2.07, 9.39, 18.31], [-4.49, 8.31, 19.43], [-0.35, 5.56, 19.43], [-3.64, 6.5, 20.22], [-1.2, 9.25, 20.21], [-2.7, -0.53, 20.63], [-2.14, 7.73, 20.63], [-0.49, 9.62, 21.96], [-4.35, 6.87, 21.98], [-2.29, 5.74, 23.73], [-2.57, 8.5, 23.73], [-1.08, 9.72, 23.73], [-3.76, 6.97, 23.75], [-0.16, 8.22, 24.59], [-4.67, -0.05, 24.52], [-9.54, -0.37, 6.96], [-4.99, 7.9, 6.96], [-8.6, -1.86, 7.77], [-5.92, 6.4, 7.77], [-7.41, -3.39, 7.78], [-7.12, -0.63, 7.77], [-5.33, 6.5, 9.56], [-9.18, -1.77, 9.57], [-6.98, -2.65, 10.9], [-7.54, 5.62, 10.9], [-6.03, 6.85, 11.3], [-8.48, -1.42, 11.3], [-5.19, -0.46, 12.11], [-9.33, -3.22, 12.11], [-6.91, 6.73, 13.22], [-7.6, -1.53, 13.22], [-6.07, -0.57, 14.03], [-8.44, -3.32, 14.03], [-5.11, -2.1, 14.42], [-9.4, -4.85, 14.42], [-7.72, -2.96, 15.76], [-6.8, -0.21, 15.76], [-9.4, -1.07, 17.11], [-5.11, 7.19, 17.11], [-8.44, -2.6, 17.49], [-6.07, 5.66, 17.49], [-7.6, 6.63, 18.31], [-6.91, -1.64, 18.31], [-9.33, -2.71, 19.42], [-5.18, 5.56, 19.42], [-8.47, -4.53, 20.21], [-6.04, -1.77, 20.21], [-7.54, -0.53, 20.63], [-6.98, -3.29, 20.63], [-5.34, -1.39, 21.96], [-9.2, -4.14, 21.94], [-7.09, 5.76, 23.7], [-7.41, -2.53, 23.75], [-5.92, -1.3, 23.74], [-8.59, -4.05, 23.71], [-4.99, -2.8, 24.59], [-9.56, -0.04, 24.58], [-9.54, 5.14, 6.96], [-4.99, 2.39, 6.96], [-8.6, 3.65, 7.77], [-5.92, 0.89, 7.77], [-7.41, 2.12, 7.78], [-7.12, 4.88, 7.77], [-5.33, 0.99, 9.56], [-9.18, 3.74, 9.57], [-6.98, 2.86, 10.9], [-7.54, 0.11, 10.9], [-6.03, 1.34, 11.3], [-8.48, 4.09, 11.3], [-5.19, 5.05, 12.11], [-9.33, 2.29, 12.11], [-6.91, 1.22, 13.22], [-7.6, 3.98, 13.22], [-6.07, 4.94, 14.03], [-8.44, 2.19, 14.03], [-5.11, 3.41, 14.42], [-9.4, 0.66, 14.42], [-7.72, 2.55, 15.76], [-6.8, 5.3, 15.76], [-9.4, 4.44, 17.11], [-5.11, 1.68, 17.11], [-8.44, 2.91, 17.49], [-6.07, 0.15, 17.49], [-7.6, 1.12, 18.31], [-6.91, 3.88, 18.31], [-9.33, 2.8, 19.43], [-5.19, 0.04, 19.42], [-8.48, 0.99, 20.22], [-6.04, 3.74, 20.21], [-7.54, 4.98, 20.63], [-6.97, 2.22, 20.63], [-5.32, 4.12, 21.96], [-9.16, 1.36, 21.99], [-7.12, 0.22, 23.81], [-7.4, 3.0, 23.74], [-5.91, 4.22, 23.73], [-8.59, 1.47, 23.77], [-4.99, 2.69, 24.55], [-9.48, 5.44, 24.53], [-5.31, 1.79, 53.52], [-4.84, -0.59, 51.79], [-3.0, 0.98, 49.75], [-5.29, 1.76, 47.81], [-4.83, -0.61, 45.85], [-2.99, 0.96, 43.81], [-5.29, 1.74, 42.09], [-4.84, -0.59, 38.88], [-2.99, 0.98, 37.16], [-5.3, 1.76, 35.12], [-4.83, -0.6, 33.16], [-2.98, 0.96, 31.24], [-5.27, 1.75, 29.16], [-3.39, 3.34, 27.44], [-8.08, 4.94, 53.52], [-7.61, 2.56, 51.79], [-5.77, 4.13, 49.75], [-8.06, 4.91, 47.81], [-7.6, 2.54, 45.85], [-5.75, 4.11, 43.81], [-8.05, 4.89, 42.09], [-7.61, 2.56, 38.88], [-5.76, 4.13, 37.16], [-8.06, 4.91, 35.12], [-7.6, 2.55, 33.16], [-5.75, 4.12, 31.26], [-8.03, 4.9, 29.16], [-6.23, 6.48, 27.45], [-3.93, 5.72, 53.52], [-3.46, 3.35, 51.79], [-1.62, 4.92, 49.75], [-3.91, 5.7, 47.81], [-3.45, 3.33, 45.85], [-1.61, 4.9, 43.81], [-3.9, 5.68, 42.09], [-3.46, 3.35, 38.88], [-1.61, 4.91, 37.16], [-3.92, 5.7, 35.12], [-3.45, 3.33, 33.16], [-1.61, 4.91, 31.24], [-3.88, 5.7, 29.12], [-2.06, 7.24, 27.4], [-1.17, 2.57, 53.52], [-0.7, 0.2, 51.79], [-8.53, -3.74, 49.75], [-1.15, 2.55, 47.81], [-0.69, 0.18, 45.85], [-8.52, -3.76, 43.81], [-1.14, 2.53, 42.09], [-0.7, 0.2, 38.88], [-8.52, -3.75, 37.16], [-1.15, 2.55, 35.12], [-0.69, 0.18, 33.16], [-8.52, -3.78, 31.26], [-1.14, 2.55, 29.19], [-8.91, -1.42, 27.47], [-6.7, -2.15, 53.52], [-6.22, 6.5, 51.79], [-4.38, 8.07, 49.75], [-6.68, -2.18, 47.81], [-6.21, 6.48, 45.85], [-4.37, 8.05, 43.81], [-6.67, -2.19, 42.09], [-6.22, 6.5, 38.88], [-4.38, 8.06, 37.16], [-6.68, -2.18, 35.12], [-6.22, 6.48, 33.16], [-4.37, 8.03, 31.28], [-6.67, -2.21, 29.22], [-4.82, -0.66, 27.54], [-2.55, -1.36, 53.52], [-2.08, 7.29, 51.79], [-0.24, 8.85, 49.75], [-2.53, -1.39, 47.81], [-2.07, 7.26, 45.85], [-0.22, 8.84, 43.81], [-2.52, -1.41, 42.09], [-2.08, 7.28, 38.88], [-0.23, 8.85, 37.16], [-2.53, -1.39, 35.12], [-2.07, 7.27, 33.16], [-0.22, 8.83, 31.28], [-2.5, 9.59, 29.2], [-0.71, 0.17, 27.5], [-9.46, 1.0, 53.52], [-8.99, -1.37, 51.79], [-7.15, 0.19, 49.75], [-9.44, 0.97, 47.81], [-8.98, -1.4, 45.85], [-7.14, 0.18, 43.81], [-9.43, 0.96, 42.09], [-8.99, -1.38, 38.88], [-7.14, 0.19, 37.16], [-9.44, 0.97, 35.12], [-8.98, -1.39, 33.16], [-7.14, 0.19, 31.22], [-9.4, 0.95, 29.13], [-7.56, 2.51, 27.42]], "relaxed_positions_A": [[-4.7, 5.14, 6.96], [-0.15, 2.39, 6.96], [-3.76, 3.65, 7.77], [-1.08, 0.89, 7.77], [-2.57, 2.12, 7.78], [-2.28, 4.88, 7.77], [-0.5, 0.99, 9.56], [-4.35, 3.74, 9.57], [-2.14, 2.86, 10.9], [-2.7, 0.11, 10.9], [-1.19, 1.34, 11.3], [-3.64, 4.09, 11.3], [-0.35, 5.05, 12.11], [-4.49, 2.29, 12.11], [-2.07, 1.22, 13.22], [-2.77, 3.98, 13.22], [-1.23, 4.94, 14.03], [-3.61, 2.19, 14.03], [-0.27, 3.41, 14.42], [-4.56, 0.66, 14.42], [-2.88, 2.55, 15.76], [-1.96, 5.3, 15.76], [-4.56, 4.44, 17.11], [-0.27, 1.68, 17.11], [-3.61, 2.91, 17.49], [-1.23, 0.15, 17.49], [-2.77, 1.12, 18.31], [-2.07, 3.88, 18.31], [-4.49, 2.81, 19.41], [-0.35, 0.05, 19.42], [-3.64, 1.01, 20.22], [-1.19, 3.77, 20.23], [-2.7, 5.0, 20.62], [-2.13, 2.24, 20.62], [-0.46, 4.13, 21.95], [-4.34, 1.37, 21.95], [-2.22, 0.27, 23.74], [-2.56, 3.02, 23.69], [-1.06, 4.23, 23.74], [-3.73, 1.49, 23.74], [-0.16, 2.69, 24.53], [-4.66, 5.45, 24.57], [-4.7, -0.37, 6.96], [-0.15, 7.9, 6.96], [-3.76, -1.86, 7.77], [-1.08, 6.4, 7.77], [-2.57, 7.63, 7.78], [-2.28, -0.63, 7.77], [-0.5, 6.5, 9.56], [-4.35, -1.77, 9.57], [-2.14, 8.37, 10.9], [-2.7, 5.62, 10.9], [-1.19, 6.85, 11.3], [-3.64, -1.42, 11.3], [-0.35, 10.56, 12.11], [-4.49, 7.8, 12.11], [-2.07, 6.73, 13.22], [-2.77, -1.53, 13.22], [-1.23, -0.57, 14.03], [-3.61, 7.7, 14.03], [-0.27, 8.93, 14.42], [-4.56, 6.17, 14.42], [-2.88, 8.06, 15.76], [-1.96, -0.21, 15.76], [-4.56, -1.07, 17.11], [-0.27, 7.19, 17.11], [-3.61, 8.42, 17.49], [-1.23, 5.66, 17.49], [-2.77, 6.63, 18.31], [-2.07, 9.39, 18.31], [-4.49, 8.32, 19.42], [-0.35, 5.57, 19.42], [-3.65, 6.53, 20.24], [-1.19, 9.28, 20.23], [-2.7, -0.52, 20.62], [-2.13, 7.75, 20.62], [-0.49, 9.63, 21.96], [-4.33, 6.88, 21.99], [-2.26, 5.76, 23.68], [-2.56, 8.52, 23.71], [-1.07, 9.75, 23.76], [-3.74, 6.99, 23.78], [-0.16, 8.23, 24.58], [-4.63, -0.05, 24.5], [-9.54, -0.37, 6.96], [-4.99, 7.9, 6.96], [-8.6, -1.86, 7.77], [-5.92, 6.4, 7.77], [-7.41, -3.39, 7.78], [-7.12, -0.63, 7.77], [-5.33, 6.5, 9.56], [-9.18, -1.77, 9.57], [-6.98, -2.65, 10.9], [-7.54, 5.62, 10.9], [-6.03, 6.85, 11.3], [-8.48, -1.42, 11.3], [-5.19, -0.46, 12.11], [-9.33, -3.22, 12.11], [-6.91, 6.73, 13.22], [-7.6, -1.53, 13.22], [-6.07, -0.57, 14.03], [-8.44, -3.32, 14.03], [-5.11, -2.1, 14.42], [-9.4, -4.85, 14.42], [-7.72, -2.96, 15.76], [-6.8, -0.21, 15.76], [-9.4, -1.07, 17.11], [-5.11, 7.19, 17.11], [-8.44, -2.6, 17.49], [-6.07, 5.66, 17.49], [-7.6, 6.63, 18.31], [-6.91, -1.64, 18.31], [-9.32, -2.7, 19.41], [-5.19, 5.57, 19.42], [-8.48, -4.5, 20.22], [-6.03, -1.74, 20.23], [-7.53, -0.51, 20.62], [-6.97, -3.27, 20.62], [-5.33, -1.39, 21.97], [-9.19, -4.14, 21.95], [-7.06, 5.78, 23.64], [-7.4, -2.5, 23.71], [-5.9, -1.28, 23.76], [-8.58, -4.04, 23.73], [-5.0, -2.8, 24.58], [-9.53, -0.04, 24.57], [-9.54, 5.14, 6.96], [-4.99, 2.39, 6.96], [-8.6, 3.65, 7.77], [-5.92, 0.89, 7.77], [-7.41, 2.12, 7.78], [-7.12, 4.88, 7.77], [-5.33, 0.99, 9.56], [-9.18, 3.74, 9.57], [-6.98, 2.86, 10.9], [-7.54, 0.11, 10.9], [-6.03, 1.34, 11.3], [-8.48, 4.09, 11.3], [-5.19, 5.05, 12.11], [-9.33, 2.29, 12.11], [-6.91, 1.22, 13.22], [-7.6, 3.98, 13.22], [-6.07, 4.94, 14.03], [-8.44, 2.19, 14.03], [-5.11, 3.41, 14.42], [-9.4, 0.66, 14.42], [-7.72, 2.55, 15.76], [-6.8, 5.3, 15.76], [-9.4, 4.44, 17.11], [-5.11, 1.68, 17.11], [-8.44, 2.91, 17.49], [-6.07, 0.15, 17.49], [-7.6, 1.12, 18.31], [-6.91, 3.88, 18.31], [-9.32, 2.81, 19.42], [-5.18, 0.05, 19.42], [-8.48, 1.02, 20.25], [-6.03, 3.77, 20.23], [-7.53, 4.99, 20.62], [-6.97, 2.24, 20.62], [-5.3, 4.12, 21.95], [-9.15, 1.36, 22.0], [-7.09, 0.24, 23.8], [-7.4, 3.02, 23.7], [-5.9, 4.24, 23.74], [-8.57, 1.49, 23.8], [-5.0, 2.69, 24.53], [-9.44, 5.44, 24.51], [-5.36, 1.76, 53.52], [-4.89, -0.61, 51.79], [-3.05, 0.95, 49.75], [-5.34, 1.73, 47.8], [-4.88, -0.64, 45.84], [-3.04, 0.93, 43.81], [-5.33, 1.71, 42.09], [-4.89, -0.62, 38.88], [-3.04, 0.95, 37.16], [-5.35, 1.73, 35.12], [-4.88, -0.63, 33.16], [-3.04, 0.92, 31.2], [-5.31, 1.71, 29.16], [-3.41, 3.28, 27.44], [-8.13, 4.91, 53.52], [-7.65, 2.53, 51.79], [-5.81, 4.1, 49.75], [-8.11, 4.88, 47.8], [-7.64, 2.51, 45.84], [-5.8, 4.08, 43.81], [-8.1, 4.86, 42.09], [-7.66, 2.53, 38.88], [-5.81, 4.1, 37.16], [-8.11, 4.88, 35.12], [-7.65, 2.52, 33.16], [-5.8, 4.08, 31.23], [-8.08, 4.86, 29.16], [-6.29, 6.43, 27.44], [-3.98, 5.69, 53.52], [-3.51, 3.32, 51.79], [-1.67, 4.89, 49.75], [-3.96, 5.67, 47.8], [-3.5, 3.3, 45.84], [-1.65, 4.87, 43.81], [-3.95, 5.65, 42.09], [-3.51, 3.32, 38.88], [-1.66, 4.89, 37.16], [-3.96, 5.67, 35.12], [-3.5, 3.3, 33.16], [-1.65, 4.88, 31.2], [-3.92, 5.66, 29.12], [-2.13, 7.21, 27.39], [-1.21, 2.55, 53.52], [-0.74, 0.17, 51.79], [-8.58, -3.77, 49.75], [-1.2, 2.52, 47.8], [-0.73, 0.15, 45.84], [-8.57, -3.79, 43.81], [-1.19, 2.5, 42.09], [-0.74, 0.17, 38.88], [-8.57, -3.77, 37.16], [-1.2, 2.52, 35.12], [-0.74, 0.16, 33.16], [-8.56, -3.82, 31.23], [-1.18, 2.51, 29.2], [-8.96, -1.46, 27.5], [-6.74, -2.18, 53.52], [-6.27, 6.47, 51.79], [-4.43, 8.04, 49.75], [-6.72, -2.21, 47.8], [-6.26, 6.45, 45.84], [-4.42, 8.02, 43.81], [-6.72, -2.22, 42.09], [-6.27, 6.47, 38.88], [-4.42, 8.03, 37.16], [-6.73, -2.2, 35.12], [-6.26, 6.45, 33.16], [-4.41, 7.99, 31.25], [-6.7, -2.24, 29.24], [-4.86, -0.69, 27.55], [-2.6, -1.39, 53.52], [-2.13, 7.26, 51.79], [-0.29, 8.83, 49.75], [-2.58, -1.42, 47.8], [-2.12, 7.24, 45.84], [-0.27, 8.81, 43.81], [-2.57, -1.44, 42.09], [-2.13, 7.25, 38.88], [-0.28, 8.82, 37.16], [-2.58, -1.42, 35.12], [-2.12, 7.24, 33.16], [-0.27, 8.79, 31.25], [-2.54, 9.56, 29.22], [-0.76, 0.12, 27.51], [-9.51, 0.97, 53.52], [-9.04, -1.4, 51.79], [-7.2, 0.17, 49.75], [-9.49, 0.94, 47.8], [-9.03, -1.42, 45.84], [-7.18, 0.15, 43.81], [-9.48, 0.93, 42.09], [-9.04, -1.41, 38.88], [-7.19, 0.16, 37.16], [-9.49, 0.95, 35.12], [-9.03, -1.42, 33.16], [-7.19, 0.15, 31.18], [-9.44, 0.91, 29.12], [-7.59, 2.47, 27.4]], "largest_force_eV_per_A": 0.019}, "run_times": ["structure search with the learned potential PET-MAD and D3 (266 atoms): 534 s on 16 vCPUs (AMD EPYC).", "r²SCAN+rVV10 potentials and edges of a bulk crystal in our DFT code, 2 runs (7 to 14 atoms): 6 to 9 s each on 16 vCPUs (AMD EPYC, Intel Xeon).", "HSE06 band edges of a bulk crystal in our DFT code, 2 runs (7 to 14 atoms): 10 to 11 s each on 16 vCPUs (AMD EPYC).", "r²SCAN+rVV10 relaxation of a slab in our DFT code, 3 runs (98 to 266 atoms): 114 to 958 s each on 16 vCPUs (AMD EPYC, Intel Xeon).", "r²SCAN+rVV10 single point of a slab in our DFT code, 3 runs (98 to 266 atoms): 32 to 358 s each on 16 vCPUs (AMD EPYC)."]}